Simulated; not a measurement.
{"material": "amorphous Si₅₃Sr₄₂La₅ oxide", "family": "silicate, aluminate and oxynitride glasses", "design": {"Al": 0, "Mg": 0, "Sr": 42, "La": 5, "Y": 0, "Sc": 0, "Ta": 0, "Ti": 0, "nitrogen": 0}, "nominal_atomic_percent": {"Si": 20.74, "Sr": 16.44, "La": 1.96, "O": 60.86}, "method": "One small cell of this glass, which a learned potential quenched from the melt. r²SCAN in the DFT code relaxed the atoms without spin, in a cell whose volume the potential had set, and HSE06 was run on the result. A gap lies between a cell's highest filled and lowest empty levels at Γ, so tail and defect states count. The formation energy is from the elements' crystals and O₂ and N₂ molecules, with no correction. The quench is many orders of magnitude faster than any real melt's, and the glass has no hydrogen or pores, so a deposited film may be denser or lighter. This composition may crystallise or unmix when it is really melted.", "check_against_measurements": "None of these values has been checked against measurements.", "atoms_in_the_cell": {"La": 2, "O": 48, "Si": 16, "Sr": 13}, "shows_crystalline_order": false, "formation_energy_ev_per_atom": -3.173, "r2scan_gap_ev": 4.526, "hse06_gap_ev": 5.592, "relaxation": {"converged": true, "steps": 10, "energy_change_ev": -0.115, "largest_force_left_ev_per_angstrom": 0.034}, "structure_from_the_learned_potential": {"cubic_cell_side_angstrom": 10.627, "positions_angstrom": {"La": [[5.996, 0.465, 0.037], [7.655, 0.919, 6.548]], "O": [[3.016, 4.741, 3.543], [7.32, 4.915, 1.727], [6.513, 6.598, 6.691], [2.048, 1.788, 8.464], [8.351, 9.161, 7.714], [9.883, 2.889, 0.643], [10.104, 1.1, 6.391], [8.643, 2.676, 4.917], [8.038, 10.253, 4.416], [5.37, 9.175, 1.376], [2.078, 8.909, 3.141], [8.344, 5.84, 4.08], [5.397, 3.848, 4.361], [1.162, 5.773, 8.097], [10.283, 9.005, 4.253], [8.01, 0.648, 9.185], [9.888, 5.208, 9.939], [9.858, 5.2, 1.974], [4.288, 6.12, 5.324], [4.241, 7.94, 7.194], [0.826, 2.935, 4.993], [10.622, 7.905, 0.913], [5.751, 8.424, 5.056], [1.144, 7.006, 4.834], [8.306, 8.877, 10.393], [6.589, 2.994, 7.354], [10.416, 10.054, 9.254], [3.633, 1.736, 4.059], [1.437, 4.497, 0.749], [5.894, 1.314, 5.19], [4.091, 2.854, 6.426], [8.244, 7.402, 1.944], [9.194, 9.912, 1.999], [3.857, 10.471, 8.158], [3.364, 0.779, 0.034], [2.427, 8.417, 9.052], [9.904, 3.896, 7.608], [10.184, 1.042, 3.677], [3.349, 7.429, 0.807], [9.263, 6.442, 7.673], [4.637, 4.729, 8.239], [4.731, 4.246, 0.926], [6.267, 1.279, 1.904], [5.822, 6.633, 0.392], [4.702, 2.12, 8.919], [5.284, 6.021, 2.86], [1.741, 9.395, 5.838], [5.036, 8.558, 9.566]], "Si": [[3.363, 1.166, 9.09], [9.171, 8.491, 1.152], [4.481, 5.19, 3.995], [10.13, 2.051, 5.054], [5.211, 7.295, 6.041], [10.447, 4.386, 0.633], [8.453, 5.876, 2.502], [4.773, 2.423, 4.958], [9.418, 10.224, 3.605], [4.82, 7.96, 0.521], [8.829, 9.852, 9.113], [10.245, 5.299, 8.315], [1.289, 8.603, 4.518], [5.745, 5.349, 1.436], [5.062, 3.281, 7.768], [3.824, 8.842, 8.444]], "Sr": [[8.175, 7.928, 5.379], [7.211, 7.016, 8.916], [1.763, 9.462, 0.619], [5.23, 10.196, 3.564], [1.591, 6.479, 2.395], [8.181, 2.535, 2.462], [7.952, 4.627, 6.163], [3.011, 5.598, 9.722], [1.891, 4.915, 5.86], [0.53, 8.244, 7.606], [3.031, 2.836, 1.895], [2.136, 1.068, 6.072], [10.329, 1.953, 8.983]]}}, "structure_relaxed_by_dft": {"cubic_cell_side_angstrom": 10.627, "positions_angstrom": {"La": [[6.001, 0.462, 10.615], [7.669, 0.951, 6.577]], "O": [[3.019, 4.754, 3.559], [7.287, 4.917, 1.711], [6.491, 6.596, 6.784], [2.057, 1.772, 8.395], [8.392, 9.15, 7.755], [9.907, 2.894, 0.629], [10.073, 1.078, 6.408], [8.673, 2.682, 4.923], [8.012, 10.233, 4.403], [5.388, 9.191, 1.379], [1.941, 8.885, 3.116], [8.307, 5.86, 4.058], [5.403, 3.875, 4.339], [1.121, 5.771, 8.113], [10.231, 8.973, 4.361], [8.04, 0.672, 9.165], [9.814, 5.202, 9.91], [9.825, 5.196, 1.967], [4.312, 6.135, 5.33], [4.176, 7.913, 7.2], [0.852, 2.895, 5.021], [10.615, 7.882, 0.857], [5.761, 8.443, 5.136], [1.142, 6.965, 4.846], [8.3, 8.922, 10.413], [6.575, 3.031, 7.385], [10.432, 10.073, 9.31], [3.705, 1.723, 3.986], [1.404, 4.55, 0.703], [5.976, 1.377, 5.148], [4.106, 2.811, 6.374], [8.244, 7.399, 1.912], [9.26, 9.874, 2.037], [3.852, 10.451, 8.143], [3.323, 0.779, 0.007], [2.405, 8.418, 9.076], [9.897, 3.889, 7.575], [10.202, 0.999, 3.713], [3.35, 7.454, 0.832], [9.243, 6.426, 7.623], [4.485, 4.685, 8.189], [4.706, 4.272, 0.931], [6.403, 1.28, 1.824], [5.813, 6.643, 0.396], [4.692, 2.105, 8.901], [5.271, 6.057, 2.869], [1.739, 9.362, 5.835], [5.008, 8.557, 9.571]], "Si": [[3.35, 1.156, 9.06], [9.188, 8.487, 1.145], [4.482, 5.212, 4.003], [10.147, 2.031, 5.08], [5.21, 7.297, 6.095], [10.419, 4.411, 0.606], [8.42, 5.882, 2.486], [4.809, 2.435, 4.908], [9.426, 10.187, 3.645], [4.821, 7.977, 0.53], [8.852, 9.88, 9.134], [10.208, 5.291, 8.287], [1.255, 8.558, 4.533], [5.712, 5.367, 1.449], [5.02, 3.272, 7.743], [3.795, 8.838, 8.453]], "Sr": [[8.171, 7.918, 5.46], [7.293, 6.996, 8.977], [1.745, 9.474, 0.651], [5.518, 10.21, 3.552], [1.585, 6.483, 2.41], [8.255, 2.553, 2.464], [7.929, 4.623, 6.14], [2.976, 5.652, 9.705], [1.922, 4.903, 5.909], [0.517, 8.252, 7.626], [3.002, 2.874, 1.91], [2.205, 1.017, 6.007], [10.361, 1.961, 8.958]]}}, "run_times": ["a learned potential's quench at 7 K/ps in LAMMPS, 4 melts to a run, 4 runs (399 to 401 atoms): 3,551 to 4,432 s each on 4 vCPUs (AMD EPYC).", "a learned potential's quench of 6 small cells in LAMMPS (79 atoms): 444 s on 4 vCPUs (AMD EPYC).", "r²SCAN relaxation, 6 runs (79 to 82 atoms): 25 to 67 s each on 16 vCPUs (AMD EPYC, Intel Xeon).", "r²SCAN single point, 6 runs (79 to 82 atoms): 8 to 14 s each on 16 vCPUs (AMD EPYC, Intel Xeon).", "HSE06 single point, 6 runs (79 to 82 atoms): 13 to 21 s each on 16 vCPUs (AMD EPYC)."]}